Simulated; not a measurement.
{"formula": "SrLa3Rh4O12", "space_group": "Pm", "property": "orbital make-up of the electronic states", "method": {"name": "r²SCAN, with Löwdin's projections of the states", "program": "our DFT code", "known_error": "In our tests on 61 crystals, our DFT code and VASP agreed within 0.05 eV on a centre and 1 point on a share nine times in ten, but another choice of orbitals often changes a share by 10 to 60% of itself, and typically moves a centre by 0.1 eV, or by 0.3 for an early metal's d and 0.7 for a metal's p."}, "notes": ["Our DFT code projects the states on free atoms' orbitals, made orthogonal by Löwdin's method, and our own script averages over energy, so counts and shares are approximate.", "A shell's centre is the mean energy of the middle 80% of its filled states, over all its element's atoms, and its marks are the means around their 10% and 90% points. Its count includes its share of the bonds, so a formally empty shell has one too.", "What a shell has below the lowest energy that is counted, as in the 2s bands of N, O and F, is left out, so its count can be short.", "Energies are from the Fermi level, and states are counted down to −12 eV. A shell may have gaps between its marks, so its centre is a mean and needn't be a level. Weight in a distant band can pull a mark far out, and the centre too.", "Densities of states are of both spins, and are converged to about 5%, except beside narrow peaks and in dips. Those at the Fermi level are averaged over about 0.1 eV, so beside a steep edge they take in its tail.", "The rest of the states lies in shells that aren't named, such as most elements' outer s, or in no orbital, as between the atoms. Most metals' empty p shells aren't projected on, so their neighbours' counts and shares take in part of that weight.", "The empty d shell of Sr is projected on for the shares, and not for the counts.", "The d shells of Sr and La are wide enough to take in part of the neighbours' states, so their weight in the filled states and at the Fermi level can be too high.", "The f shell of La is empty in the free atom, so its count is mixed in from other states, and its weight in the filled states and at the Fermi level depends much on the projection.", "The remaining notes are on the crystal's structure and ground state.", "Without a U, r²SCAN can turn an insulating oxide or halide with moments into a metal.", "r²SCAN can give a metal moments that are too large, or that the real one lacks, and can choose the wrong order."], "caution": "The crystal's structure or ground state is in some doubt; see the notes after the results.", "structure": {"cell": {"a": 5.529, "b": 7.868, "c": 5.715, "beta": 90}, "sites": [["Sr", "1a", 0.002, 0, -0.0019], ["La", "1a", 0.4745, 0, 0.4967], ["La", "1b", 0.502, 0.5, 0.6037], ["La", "1b", 0.9769, 0.5, 0.1054], ["Rh", "2c", 0.4887, 0.2486, 0.0513], ["Rh", "2c", 0.9902, 0.2484, 0.5531], ["O", "1a", 0.5731, 0, 0.0831], ["O", "1a", 0.8961, 0, 0.5712], ["O", "1b", 0.0776, 0.5, 0.5284], ["O", "1b", 0.4008, 0.5, 0.0269], ["O", "2c", 0.1899, 0.2085, 0.256], ["O", "2c", 0.2971, 0.2097, 0.7483], ["O", "2c", 0.691, 0.2979, 0.3467], ["O", "2c", 0.7853, 0.3001, 0.8451]], "relaxed_in": "r²SCAN", "starting_structure": "a guess, made by putting other elements into another crystal's structure, and relaxing or resizing it with learned potentials"}, "values": {"filled_shells": {"La 5d": {"electrons_per_atom": 1.1, "centre_eV": -4.12, "lower_mark_eV": -6.0, "upper_mark_eV": -1.3}, "La 4f": {"electrons_per_atom": 0.2, "centre_eV": -2.87, "lower_mark_eV": -5.2, "upper_mark_eV": -0.6}, "Rh 4d": {"electrons_per_atom": 7.2, "centre_eV": -2.81, "lower_mark_eV": -6.1, "upper_mark_eV": -0.3}, "O 2p": {"electrons_per_atom": 4.8, "centre_eV": -3.7, "lower_mark_eV": -6.0, "upper_mark_eV": -1.1}}, "states_at_the_fermi_level_per_eV_per_atom": 0.35, "mean_states_per_eV_per_atom_in_ranges_from_the_fermi_level": {"−1.5 to 0 eV": 0.71, "−0.3 to 0 eV": 0.74, "0 to 0.3 eV": 0.16, "0 to 1.5 eV": 0.16}, "shares_at_the_fermi_level_percent": {"Rh 4d": 58, "O 2p": 36, "La 5d": 2, "La 4f": 1, "Sr 4d": 1, "the rest": 2}, "states_at_the_fermi_level_per_eV_per_atom_of_its_element": {"Sr 4d": 0.038, "La 5d": 0.049, "La 4f": 0.016, "Rh 4d": 1.02, "O 2p": 0.21}}, "ground_state": {"method": "r²SCAN", "program": "our DFT code", "energy_above_hull_meV_per_atom": 0, "magnetic_order": "ferromagnetic", "kind_of_order_is_decided_in_this_method": false}, "notes_on_the_results": {"notes": ["Within 1.5 eV of the Fermi level the density of states, per eV and atom and averaged over about 0.1 eV, is highest (1.07) at −0.60 eV. It stays above half of that from −0.97 to −0.08 eV. Unaveraged, it is under 0.002, as in a gap or a very light band, from about +0.38 to +0.88 eV.", "The remaining notes are on the crystal's structure and ground state.", "The magnetic order is undecided, since the lowest states are too close to rank with confidence.", "The ground state's Fermi level lies about 0.3 eV below a gap of about 0.6 eV, with 1 hole between them for every 20 atoms."]}, "run_times": {"this_property": ["Our DFT code, r²SCAN single point with density of states, 2 runs (20 atoms, 210 k-points, 1,296-point k-mesh for the density of states, spin-polarised): 4.8 to 5.6 min each on 16 vCPUs (AMD EPYC).", "Of these, the runs added for the analysis of the shells (methods run: r²SCAN) used 90 vCPU-minutes.", "Of these, the runs added for the analysis of the Fermi level (methods run: r²SCAN) used 76 vCPU-minutes.", "A calculation may also rest on runs that weren't added for it."]}}